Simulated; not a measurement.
{"formula": "AcSnF7", "space_group": "P2_1", "property": "Bader charges", "method": {"name": "r²SCAN, with Bader's analysis of the density", "program": "our DFT code", "known_error": "In our tests on over 100 crystals, our DFT code's and VASP's mean charges of an element differed by 0.01 e in the median, and by about 0.3 e at most, in perchlorates, where our DFT code's match a calculation with all the electrons."}, "notes": ["Sites are numbered by element in the order of the structure's list, and are given only where an element's atoms differ by 0.05 e or more.", "A Bader charge is not an oxidation state: in a salt it's usually smaller, and in an alloy it also counts how the atoms share the space.", "Our own script averages the atoms' charges, and gives any maximum of the density on a bond between two like atoms of a non-metal or metalloid to those atoms.", "The values leave out spin–orbit coupling.", "The remaining notes are on the crystal's structure and ground state.", "The gap of a halide in r²SCAN is typically 25 to 35% too narrow, by our tests."], "structure": {"cell": {"a": 6.508, "b": 5.816, "c": 8.639, "beta": 101.76}, "sites": [["Ac", "2a", 0.1651, 0, 0.188], ["Sn", "2a", 0.3049, 0.0121, 0.7212], ["F", "2a", 0.07, 0.7966, 0.7158], ["F", "2a", 0.0779, 0.6473, 0.0389], ["F", "2a", 0.1101, 0.2754, 0.7059], ["F", "2a", 0.2595, -0.0012, 0.4895], ["F", "2a", 0.3523, 0.0281, 0.954], ["F", "2a", 0.4859, 0.2621, 0.2608], ["F", "2a", 0.4656, 0.7327, 0.2776]], "relaxed_in": "r²SCAN", "starting_structure": "a guess, made by putting other elements into another crystal's structure, and relaxing or resizing it with learned potentials"}, "values": {"mean_charges_e": {"Ac": 2.55, "Sn": 2.87, "F": -0.77}, "charges_of_unlike_sites_e": {"F1": -0.77, "F2": -0.82, "F3": -0.77, "F4": -0.76, "F5": -0.77, "F6": -0.77, "F7": -0.77}, "mean_basin_volumes_Å3": {"Ac": 21.4, "Sn": 9.2, "F": 16.7}}, "ground_state": {"method": "r²SCAN", "program": "our DFT code", "energy_above_hull_meV_per_atom": 0, "magnetic_order": "none"}, "notes_on_the_results": {"notes": ["The basins leave out 8% of the cell, where the density is under 0.001 electrons per bohr³."]}, "run_times": {"this_property": ["Our DFT code, r²SCAN single point with Bader charges (18 atoms, 120 k-points): 41 s on 16 vCPUs (Intel Xeon)."]}}